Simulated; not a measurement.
{"material": "perovskite BaTiO₃ with 1 Ba for Ti and 1 O vacancy in 8 formula units, in the lowest arrangement found, stress-free", "wanted": "its energy against competing phases", "series": ["perovskite BaTiO₃ with 1 M for Ti and 1 O vacancy in 8 formula units, in the lowest arrangement found, stress-free: M changes"], "method": "Plane-wave PAW DFT in VASP 6.6.1 (a patched build, r10), at 0 K and without spin, in a neutral periodic cell, Ba₉Ti₇O₂₃. It has a cutoff of 600 eV, mostly the GW potentials, a correction for Pulay stress, and 8 k-points, moved a quarter of a step off Γ. The learned potential PET-MAD relaxed all 3 distinct arrangements of the added and missing atoms. It then searched for distortions from 40 shaken starts, and PBEsol relaxed its lowest 3 minima and went on from the lowest. Each functional relaxed the atoms and the lattice itself, and went on downhill wherever a vibration at Γ was unstable, alone or with a strain, whose stiffness was taken from the learned potential. So only distortions with this cell's period were tried. PBEsol then relaxed the cell again from forms in which some or all of its oppositely polarised chains of octahedra were made parallel. None ended in another form of this phase that was clearly lower. Each other phase has its own search and relaxations, in a cell and on a k-mesh of its own. HSE06's energies are for the r²SCAN+rVV10 structures, as PBEsol's on a fine k-mesh plus the hybrid's change from it on a coarse one.", "definitions": "A formula unit is that of the undoped host, BaTiO₃, with its share of any added or missing atoms. Energies have no zero-point or thermal part, and no surfaces. A cell's framework is the bonds of the cations on Ti's sites, up to 1.3 times each one's mean length. The cell counts as its phase while it keeps most of the ideal framework's bonds, gains few others, and keeps roughly its shape, so it may be tilted, distorted, or rebuilt around a dopant. Coordinations are Hoppe's effective ones. Other compounds of these elements, which weren't tried, may lie lower.", "known_errors": ["These energies have no check against measurements for such oxides.", "In four cases, finer k-meshes moved these energies by up to 1.5 meV per formula unit (6% of that difference), and HSE06's by up to 4 meV (1% of that one).", "A doped cell is one arrangement, and not an average over them. So the arrangement, and the cell's shape, can decide the sign of a change, and of a trend with the share.", "The learned potential slightly favours polar forms. Of the first 135 cells that were searched again from another seed, two ended lower, by 1 and 4 meV per formula unit. "], "a_formula_unit_could_split_into": {"perovskite BaTiO₃": 0.875, "rock-salt BaO": 0.25}, "its energy over the compounds into which it could split, in meV per formula unit": {"r²SCAN+rVV10": 249.3, "PBEsol": 225.8, "LDA": 311.2, "HSE06": 130.0, "methods_agree_on_the_sign": "yes"}, "each_phase_in_r²SCAN+rVV10": {"perovskite": {"space_group": "Cm", "a_b_c_A": [4.03, 4.03, 4.444], "volume_per_formula_unit_A3": 72.18, "mean_bond_A_and_coordination": {"Ba": [2.818, 9.3], "Ti": [1.879, 4.4]}, "framework's_bonds": {"ideal": 46, "lost": 4, "new": 0}, "largest_shift_from_an_ideal_site_A": 1.37, "HSE06_gap_eV": 3.9}, "perovskite BaTiO₃": {"space_group": "R3m", "a_b_c_A": [4.005, 4.005, 4.007], "volume_per_formula_unit_A3": 64.27, "mean_bond_A_and_coordination": {"Ba": [2.829, 11.9], "Ti": [1.952, 5.1]}, "framework's_bonds": {"ideal": 24, "lost": 0, "new": 0}, "largest_shift_from_an_ideal_site_A": 0.19, "HSE06_gap_eV": 3.87}, "rock-salt BaO": {"space_group": "Fm-3m", "a_b_c_A": [5.521, 5.521, 5.521], "volume_per_formula_unit_A3": 42.08, "mean_bond_A_and_coordination": {"Ba": [2.761, 6.0]}, "framework's_bonds": {"ideal": 48, "lost": 0, "new": 0}, "largest_shift_from_an_ideal_site_A": 0.0, "HSE06_gap_eV": 3.31}}, "run_times": ["a search with the learned potential PET-MAD, 3 runs (16 to 39 atoms): 40 to 393 s each on 16 vCPUs (AMD EPYC).", "PBEsol relaxation in VASP, 36 runs (39 atoms): 411 to 1,343 s each on 32 vCPUs (AMD EPYC, Intel Xeon).", "PBEsol forces on displaced atoms in VASP, 8 runs (39 atoms): 1,639 to 2,876 s each on 32 vCPUs (AMD EPYC, Intel Xeon).", "r²SCAN+rVV10 relaxation in VASP, 2 runs (39 atoms): 908 to 1,795 s each on 32 vCPUs (AMD EPYC, Intel Xeon).", "PBEsol permittivity and Born charges by perturbation theory in VASP, 2 runs (39 atoms): 2,135 to 3,531 s each on 32 vCPUs (AMD EPYC, Intel Xeon).", "r²SCAN+rVV10 forces on displaced atoms in VASP, 7 runs (39 atoms): 1,190 to 3,178 s each on 32 vCPUs (AMD EPYC, Intel Xeon).", "r²SCAN+rVV10 relaxation under constant forces in VASP, 5 runs (39 atoms): 1,762 to 2,450 s each on 32 vCPUs (AMD EPYC, Intel Xeon).", "PBEsol relaxation under constant forces in VASP, 2 runs (39 atoms): 572 to 1,226 s each on 32 vCPUs (AMD EPYC, Intel Xeon).", "LDA relaxation in VASP (39 atoms): 865 s on 32 vCPUs (AMD EPYC).", "LDA forces on displaced atoms in VASP, 4 runs (39 atoms): 319 to 2,093 s each on 32 vCPUs (AMD EPYC, Intel Xeon).", "LDA permittivity and Born charges by perturbation theory in VASP (39 atoms): 1,895 s on 32 vCPUs (AMD EPYC).", "LDA relaxation under constant forces in VASP, 4 runs (39 atoms): 364 to 1,229 s each on 32 vCPUs (AMD EPYC, Intel Xeon).", "r²SCAN+rVV10 levels on a fine mesh in VASP (39 atoms): 1,022 s on 32 vCPUs (AMD EPYC).", "PBEsol levels on a fine mesh in VASP, 2 runs (39 atoms): 515 to 687 s each on 32 vCPUs (AMD EPYC, Intel Xeon).", "LDA levels on a fine mesh in VASP (39 atoms): 660 s on 32 vCPUs (AMD EPYC).", "HSE06 single point in VASP, 3 runs (16 to 39 atoms): 410 to 2,329 s each on 32 vCPUs (AMD EPYC).", "dielectric-dependent hybrid single point in VASP (39 atoms): 794 s on 32 vCPUs (AMD EPYC).", "PBEsol relaxation in VASP, 6 runs (16 to 20 atoms): 166 to 265 s each on 16 vCPUs (AMD EPYC, Intel Xeon).", "PBEsol forces on displaced atoms in VASP, 3 runs (16 to 20 atoms): 486 to 845 s each on 16 vCPUs (AMD EPYC).", "r²SCAN+rVV10 relaxation in VASP, 2 runs (16 to 20 atoms): 628 to 1,218 s each on 16 vCPUs (AMD EPYC).", "PBEsol permittivity and Born charges by perturbation theory in VASP, 2 runs (16 to 20 atoms): 1,070 to 1,120 s each on 16 vCPUs (AMD EPYC, Intel Xeon).", "r²SCAN+rVV10 forces on displaced atoms in VASP, 4 runs (16 to 20 atoms): 663 to 1,448 s each on 16 vCPUs (AMD EPYC).", "LDA relaxation in VASP, 2 runs (16 to 20 atoms): 174 to 287 s each on 16 vCPUs (AMD EPYC, Intel Xeon).", "LDA forces on displaced atoms in VASP, 2 runs (16 to 20 atoms): 439 to 547 s each on 16 vCPUs (AMD EPYC).", "PBEsol levels on a fine mesh in VASP, 2 runs (16 to 20 atoms): 188 to 291 s each on 16 vCPUs (AMD EPYC)."]}